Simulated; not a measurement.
{"series": "Covers on the 0.64 nm (100) film of TiN (rock salt)", "what_changes": "the element on its upper face, at 5.6 atoms per nm²", "about": "These values are gathered from the members' own records, and the series may have further members that aren't given here. A pair of members is compared in the methods that have both. The methods disagree on it if two put it in opposite orders, each by more than any stated margin, and it's otherwise too close to tell if one is within that margin. Signs are counted likewise. A percentage is null where the mean size is within the margin. Agreement between methods doesn't show that they're right.", "quantities": [{"quantity": "the change in the ballistic conductance along [011], in % of the bare film's", "methods_and_checks": ["Plane-wave DFT in VASP, for perfect, free-standing cuts through the crystal, relaxed in r²SCAN, and scaled to each other method's lattice. The cover has one atom in every 2 repeats of the bare film, or 5.6 per nm². It's perfectly ordered, so it changes the bands but scatters nothing. Its atoms lie 4.2 Å apart, in rows that are 4.2 Å apart and run at 45° to [011] and 0° to [001]. Sizes are nominal. The ballistic conductance counts the open channels at 300 K, and isn't a resistivity. It hasn't been checked against measurements."], "members": [{"member": "Cl", "r²SCAN": -24.0, "PBEsol": -25.0, "RPBE": -25.0}, {"member": "F", "r²SCAN": -24.0, "PBEsol": -24.0, "RPBE": -25.0}, {"member": "H", "note": "In r²SCAN the cover is unstable to its molecules at this coverage.", "r²SCAN": -21.0, "PBEsol": -22.0, "RPBE": -22.0}, {"member": "N", "note": "In r²SCAN the cover is unstable to its molecules at this coverage.", "r²SCAN": -21.0, "PBEsol": -21.0, "RPBE": -22.0}, {"member": "O", "note": "An atom moved by 0.7 Å from the bare film, so this has partly rebuilt itself, and may no longer have the named faces or the crystal's packing.", "r²SCAN": -33.0, "PBEsol": -33.0, "RPBE": -34.0}], "agreement": {"margin": 3.0, "all methods": {"on_each_member's_sign": {"agree": 5, "disagree": 0}, "on_each_pair's_order": {"agree": 4, "disagree": 0, "too_close_to_tell": 6}}, "PBEsol against r²SCAN": {"on_each_member's_sign": {"agree": 5, "disagree": 0}, "on_each_pair's_order": {"agree": 4, "disagree": 0, "too_close_to_tell": 6}, "mean_difference": -0.4, "mean_absolute_difference_as_percent_of_the_mean_size": 1.6, "mean_absolute_difference_in_changes_between_members_as_percent_of_their_mean_size": 11.1}, "RPBE against r²SCAN": {"on_each_member's_sign": {"agree": 5, "disagree": 0}, "on_each_pair's_order": {"agree": 4, "disagree": 0, "too_close_to_tell": 6}, "mean_difference": -1.0, "mean_absolute_difference_as_percent_of_the_mean_size": 4.1, "mean_absolute_difference_in_changes_between_members_as_percent_of_their_mean_size": 0.0}}}, {"quantity": "the change in the ballistic conductance along [001], in % of the bare film's", "methods_and_checks": ["Plane-wave DFT in VASP, for perfect, free-standing cuts through the crystal, relaxed in r²SCAN, and scaled to each other method's lattice. The cover has one atom in every 2 repeats of the bare film, or 5.6 per nm². It's perfectly ordered, so it changes the bands but scatters nothing. Its atoms lie 4.2 Å apart, in rows that are 4.2 Å apart and run at 45° to [011] and 0° to [001]. Sizes are nominal. The ballistic conductance counts the open channels at 300 K, and isn't a resistivity. It hasn't been checked against measurements."], "members": [{"member": "Cl", "r²SCAN": -22.0, "PBEsol": -22.0, "RPBE": -22.0}, {"member": "F", "r²SCAN": -22.0, "PBEsol": -22.0, "RPBE": -22.0}, {"member": "H", "note": "In r²SCAN the cover is unstable to its molecules at this coverage.", "r²SCAN": -18.0, "PBEsol": -20.0, "RPBE": -20.0}, {"member": "N", "note": "In r²SCAN the cover is unstable to its molecules at this coverage.", "r²SCAN": -21.0, "PBEsol": -20.0, "RPBE": -21.0}, {"member": "O", "note": "An atom moved by 0.7 Å from the bare film, so this has partly rebuilt itself, and may no longer have the named faces or the crystal's packing.", "r²SCAN": -32.0, "PBEsol": -32.0, "RPBE": -33.0}], "agreement": {"margin": 3.0, "all methods": {"on_each_member's_sign": {"agree": 5, "disagree": 0}, "on_each_pair's_order": {"agree": 4, "disagree": 0, "too_close_to_tell": 6}}, "PBEsol against r²SCAN": {"on_each_member's_sign": {"agree": 5, "disagree": 0}, "on_each_pair's_order": {"agree": 4, "disagree": 0, "too_close_to_tell": 6}, "mean_difference": -0.2, "mean_absolute_difference_as_percent_of_the_mean_size": 2.6, "mean_absolute_difference_in_changes_between_members_as_percent_of_their_mean_size": 20.7}, "RPBE against r²SCAN": {"on_each_member's_sign": {"agree": 5, "disagree": 0}, "on_each_pair's_order": {"agree": 4, "disagree": 0, "too_close_to_tell": 6}, "mean_difference": -0.6, "mean_absolute_difference_as_percent_of_the_mean_size": 2.6, "mean_absolute_difference_in_changes_between_members_as_percent_of_their_mean_size": 17.2}}}]}